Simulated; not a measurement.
{"formula": "Ra4CaCl10", "space_group": "I4/m", "property": "orbital make-up of the electronic states", "method": {"name": "r²SCAN+rVV10, with Löwdin's projections of the states", "program": "our DFT code", "known_error": "In our tests on 61 crystals, our DFT code and VASP agreed within 0.05 eV on a centre and 1 point on a share nine times in ten, but another choice of orbitals often changes a share by 10 to 60% of itself, and typically moves a centre by 0.1 eV, or by 0.3 for an early metal's d and 0.7 for a metal's p."}, "notes": ["Our DFT code projects the states on free atoms' orbitals, made orthogonal by Löwdin's method, and our own script averages over energy, so counts and shares are approximate.", "A shell's centre is the mean energy of the middle 80% of its filled states, over all its element's atoms, and its marks are the means around their 10% and 90% points. Its count includes its share of the bonds, so a formally empty shell has one too.", "Energies are from the valence-band top, and states are counted down to −17 eV. A shell may have gaps between its marks, so its centre is a mean and needn't be a level. Weight in a distant band can pull a mark far out, and the centre too.", "The shares of the highest filled and the lowest empty state are means over any states that are degenerate with them. Those within 0.3 eV can differ, since a flatter band nearby can outweigh that state.", "The empty d shells of Ra and Ca are projected on for the shares, and not for the counts.", "The d shells of Ra and Ca are wide enough to take in part of the neighbours' states, so their weight in the filled states can be too high.", "The values leave out spin–orbit coupling.", "The remaining notes are on the crystal's structure and ground state.", "Nearly all the compounds of Ra from which the hull is built are copies of like elements' compounds, so a missing competing phase is likelier than usual.", "The gap of a halide in r²SCAN+rVV10 is typically 25 to 35% too narrow, by our tests."], "caution": "Some of these results are doubtful; see the notes after them.", "values": {"filled_shells": {"Cl 3p": {"electrons_per_atom": 5.8, "centre_eV": -0.93, "lower_mark_eV": -1.8, "upper_mark_eV": -0.2}}, "shares_within_0.3_eV_of_the_valence_band_top_percent": {"Cl 3p": 96, "Ra 6d": 2, "the rest": 2}, "shares_within_0.3_eV_of_the_conduction_band_bottom_percent": {"Ra 6d": 27, "Cl 3p": 4, "the rest": 69}, "shares_of_the_highest_filled_state_percent": {"Cl 3p": 99, "the rest": 1}, "shares_of_the_lowest_empty_state_percent": {"Ra 6d": 3, "the rest": 97}}, "structure": {"cell": {"a": 11.563, "c": 7.337}, "sites": [["Ra", "8h", 0.204, 0.3986, 0], ["Ca", "2a", 0, 0, 0], ["Cl", "4d", 0, 0.5, 0.25], ["Cl", "16i", 0.0945, 0.1887, 0.2342]], "relaxed_in": "r²SCAN+rVV10", "starting_structure": "a guess, made by putting other elements into another crystal's structure, with its cell estimated from like compounds, by learned potentials and a fit to DFT's volumes"}, "ground_state": {"method": "r²SCAN+rVV10", "program": "our DFT code", "energy_above_hull_meV_per_atom": 44, "magnetic_order": "none"}, "notes_on_the_results": {"notes": ["The rest of the states lies in shells that aren't named, such as most elements' outer s, or in no orbital, as between the atoms. At the conduction-band bottom it is so large that the named shells are a poor description. Most metals' empty p shells aren't projected on, so their neighbours' counts and shares take in part of that weight."]}, "run_times": {"this_property": ["Our DFT code, r²SCAN+rVV10 single point with density of states, 2 runs (15 atoms, 4×4×4 k-mesh, 9×9×9 k-mesh for the density of states): 29 s each on 16 vCPUs (AMD EPYC).", "Of these, the runs added for the analysis of the shells (methods run: r²SCAN+rVV10) used 7.7 vCPU-minutes.", "Of these, the runs added for the analysis of the band edges (methods run: r²SCAN+rVV10) used 7.7 vCPU-minutes.", "A calculation may also rest on runs that weren't added for it."]}}